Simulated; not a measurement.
{"property": "how strain changes a point defect's energies", "host": "polar orthorhombic HfO2", "formula": "HfO2", "defect": "a vacancy of Hf paired with a vacancy of O", "symbol": "v_Hf–v_O", "method": "Plane-wave PAW DFT, in a supercell of 144 sites with one k-point away from Γ, Gaussian smearing of 0.01 eV and no symmetry, at 0 K and without vibrations, dispersion or spin–orbit coupling. Each charge starts from its own lowest site, structure and spin, which a search of many sites, rebonded shapes and random moves had found in r²SCAN and HSE06, without strain and with an older build. HSE06 relaxed the atoms to 0.005 eV/Å without strain, and to 0.01 at each strain of the series. DD-r²SCAN and r²SCAN each moved the atoms again, without strain. Each method has its own lattice and elastic constants, and its cutoff's middle is 510 eV in HSE06, 570 eV in DD-r²SCAN and 570 eV in r²SCAN. DD-r²SCAN is a dielectric-dependent global hybrid on r²SCAN, whose 21.2% of exact exchange is the inverse of r²SCAN's optical permittivity. Each relaxed cell was searched for lower electronic states, with an open shell's net spin held. A strained one starts from the unstrained structure and magnetic order, so another form may come lower under strain. Dipoles come from the stress less the perfect supercell's, averaged over the defect's own symmetry. Charged formation energies have Kumagai and Oba's correction, with r²SCAN's static permittivity and its slope in the strain. Their dipoles take the band edge's own slope, in place of the program's estimated offset.", "known_error": "Against measurements, and as a share of their mean size, HSE06 missed the volumes of 12 dopants in Si, Ge, GaAs and diamond by 20% on average, the pressure shifts of 16 levels in Si, Ge, GaAs and InP by 19%, and the traceless dipoles of 6 defects in Si and diamond by 26%, with every clear sign right. Most of those levels' shifts are largely the band's own. No other host was checked, and so no oxide or nitride.", "definitions": "Strain and stress are positive in tension. The conventional cell's a lies along x and its b in the plane of x and y, and tensors are listed as xx, yy, zz, yz, xz and xy. The elastic dipole is minus the formation energy's slope in the strain, with the atoms' chemical potentials fixed. The relaxation volume is that energy's slope in the pressure, where 1 Å³ is 6.24 meV/GPa. It's the crystal's change of volume at a fixed number of sites. An atom's listed neighbours are only its nearest, and may leave out bonds that are over about a tenth longer. So these volumes and the series leave out the new site that a vacancy's atom may take elsewhere, which its formation volume and enthalpy would include. A charged defect's values depend on where its electrons go, and have the Fermi level tied to the valence band's top unless they name the conduction band. Where a strain splits either edge, dipoles and slopes take its mean, while the series takes the highest valence state and the lowest conduction one. Under biaxial strain the crystal is a film on the named plane with a free face, and under uniaxial stress a bar along the named direction with free sides, both by linear elasticity. The values hold only for the printed form and its copies under the host's symmetry. Any form on an unlike site or along an unlike bond wasn't strained, though it can lie close in energy and have slopes of the other sign.", "notes": ["By the search it can also take the charge -6, -4, 0, +1 and +2, at which it wasn't strained.", "All the methods share a supercell and k-point that needn't have the host's symmetry. Where an unpaired electron has nearly equal orbitals to choose from, that can pick one or turn the dipole.", "In DD-r²SCAN the program doubted the state or energy of the charge -3 (lost_charge_order).", "At some strains the program doubted the state or energy of the charge -3 (lost_charge_order)."], "host_crystal": {"space_group": "Pca2_1", "a_b_c_Å": {"HSE06": [5.245, 5.034, 5.061], "DD-r²SCAN": [5.226, 5.017, 5.043], "r²SCAN": [5.246, 5.03, 5.059]}, "volume_per_atom_Å3": {"HSE06": 11.14, "DD-r²SCAN": 11.02, "r²SCAN": 11.12}, "bulk_modulus_GPa": {"HSE06": 222, "DD-r²SCAN": 235, "r²SCAN": 223}, "elastic_constants_in_HSE06_GPa": {"C11": 384, "C12": 146, "C13": 108, "C22": 425, "C23": 134, "C33": 416, "C44": 100, "C55": 93, "C66": 137}, "band_gap_eV": {"HSE06": 6.09, "DD-r²SCAN": 6.9, "r²SCAN": 4.94}, "gap_under_pressure_meV_per_GPa": {"HSE06": 8.8, "DD-r²SCAN": 11.3, "r²SCAN": 11.1}, "dipole_to_add_per_unit_charge_for_the_conduction_band_in_HSE06_eV": [-0.1, 2.9, 3.4, 0.0, 0.0, 0.0]}, "states": [{"charge": -2, "net_spin_μB": 0, "structure_in_HSE06": {"point_group_within_0.1_Å": "1", "in_words": "A site of O, which in the perfect crystal has 3 neighbours at a mean 2.10 Å, is empty, with 2 Hf at 2.33 to 2.34 Å from its middle. A site of Hf, which in the perfect crystal has 7 neighbours at a mean 2.15 Å, is empty, with 6 O at 2.22 to 2.50 Å from its middle. The host's other largest moves are O by 0.42 Å and O by 0.35 Å.", "nearest_atoms_Å": ["O -1.14 2.85 -0.89", "O 2.15 0.29 -0.50", "O -1.09 -1.87 1.66", "Hf 0.17 1.92 -2.34", "Hf -2.37 1.88 0.47", "O 1.74 -2.31 1.73", "O 1.67 -2.39 -1.02", "O -1.26 -1.95 -1.04", "O 0.97 0.15 2.58"]}, "elastic_dipole_eV": {"HSE06": [3.2, 7.7, 15.4, 0.5, -0.5, -2.2], "DD-r²SCAN": [3.4, 7.4, 15.6, 0.7, -0.5, -2.5], "r²SCAN": [2.9, 6.7, 14.8, 0.4, -0.5, -2.4]}, "relaxation_volume_Å3": {"HSE06": 6.2, "DD-r²SCAN": 6.1, "r²SCAN": 5.9}, "relaxation_volume_with_the_Fermi_level_at_the_conduction_band_Å3": {"HSE06": 3.4, "DD-r²SCAN": 2.4, "r²SCAN": 2.3}, "slopes_of_the_formation_energy": {"meV_per_%_of_biaxial_strain": {"(0 0 1)": {"HSE06": -19, "DD-r²SCAN": -15, "r²SCAN": -7}}, "meV_per_%_of_strain_under_uniaxial_stress": {"[1 0 0]": {"HSE06": 16, "DD-r²SCAN": 16, "r²SCAN": 17}}}}, {"charge": -3, "net_spin_μB": 1, "structure_in_HSE06": {"point_group_within_0.04_Å": "1", "in_words": "A site of O, which in the perfect crystal has 3 neighbours at a mean 2.10 Å, is empty, with 2 Hf at 2.18 to 2.20 Å from its middle. A site of Hf, which in the perfect crystal has 7 neighbours at a mean 2.15 Å, is empty, with 6 O at 2.25 to 2.50 Å from its middle. The host's other largest moves are O by 0.44 Å. The largest moments, in μB, are 0.36 on Hf and 0.29 on Hf.", "nearest_atoms_Å": ["Hf 0.10 1.86 -2.22", "Hf -2.24 1.86 0.38", "O 2.19 0.27 -0.49", "O -1.10 -1.88 1.66", "O 1.73 -2.32 1.72", "O 1.66 -2.41 -1.03", "O -1.28 -1.99 -1.04", "O 0.96 0.12 2.60"]}, "elastic_dipole_eV": {"HSE06": [2.9, 13.0, 14.7, -0.2, 1.0, -1.9], "DD-r²SCAN": [3.5, 13.1, 14.9, 0.2, 1.2, -2.1], "r²SCAN": [2.8, 12.0, 14.4, -0.1, 1.0, -2.0]}, "relaxation_volume_Å3": {"HSE06": 7.1, "DD-r²SCAN": 7.1, "r²SCAN": 6.9}, "relaxation_volume_with_the_Fermi_level_at_the_conduction_band_Å3": {"HSE06": 2.9, "DD-r²SCAN": 1.6, "r²SCAN": 1.5}, "slopes_of_the_formation_energy": {"meV_per_%_of_biaxial_strain": {"(0 0 1)": {"HSE06": -74, "DD-r²SCAN": -77, "r²SCAN": -62}}, "meV_per_%_of_strain_under_uniaxial_stress": {"[1 0 0]": {"HSE06": 33, "DD-r²SCAN": 31, "r²SCAN": 33}}}}], "levels": [{"transition": "(-2/-3)", "above_the_valence_band_eV": {"HSE06": 5.14, "DD-r²SCAN": 5.51, "r²SCAN": 4.27}, "growth_of_its_distance_from_the_valence_band_meV_per_GPa": {"HSE06": 6, "DD-r²SCAN": 6, "r²SCAN": 6}, "growth_of_its_distance_from_the_conduction_band_meV_per_GPa": {"HSE06": 3, "DD-r²SCAN": 5, "r²SCAN": 5}}], "agreement_of_the_methods": "Each of the defect's volumes and slopes has 3 methods. Of the 10 that aren't close to zero, they agree on every sign, and their range is a median 16% of the largest size. They agree on the order of the charges' volumes.", "series_in_HSE06": {"hydrostatic_pressure": {"volume_change_%": [-1.5, 0.0, 1.5], "pressure_GPa": [3.48, 0.0, -3.15], "band_gap_eV": [6.121, 6.085, 6.062], "charge_-2": {"change_in_formation_energy_meV": [120, 0, -132], "mean_distance_from_an_empty_site_of_O_to_its_neighbours_Å": [2.318, 2.333, 2.35], "mean_distance_from_an_empty_site_of_Hf_to_its_neighbours_Å": [2.352, 2.375, 2.4]}, "charge_-3": {"change_in_formation_energy_meV": [136, 0, -146], "mean_distance_from_an_empty_site_of_O_to_its_neighbours_Å": [2.172, 2.189, 2.205], "mean_distance_from_an_empty_site_of_Hf_to_its_neighbours_Å": [2.363, 2.386, 2.41]}, "(-2/-3)_above_the_valence_band_eV": [5.153, 5.137, 5.122]}, "biaxial_strain_on_(0 0 1)": {"strain_%": [-2.0, -1.0, 0.0, 1.0, 2.0], "stress_GPa": [-10.51, -5.04, 0.0, 4.52, 8.34], "volume_change_per_unit_strain": 1.42, "band_gap_eV": [6.093, 6.098, 6.085, 6.081, 6.102], "rise_of_the_valence_top_beyond_its_mean_slope_meV": [17, -2, 0, -3, -18], "charge_-2": {"change_in_formation_energy_meV": [-134, -10, 0, -41, -112], "mean_distance_from_an_empty_site_of_O_to_its_neighbours_Å": [2.303, 2.318, 2.333, 2.349, 2.364], "mean_distance_from_an_empty_site_of_Hf_to_its_neighbours_Å": [2.339, 2.356, 2.375, 2.396, 2.418]}, "charge_-3": {"change_in_formation_energy_meV": [-45, 45, 0, -89, -202], "mean_distance_from_an_empty_site_of_O_to_its_neighbours_Å": [2.162, 2.175, 2.189, 2.201, 2.212], "mean_distance_from_an_empty_site_of_Hf_to_its_neighbours_Å": [2.35, 2.367, 2.386, 2.406, 2.428]}, "(-2/-3)_above_the_valence_band_eV": [5.226, 5.192, 5.137, 5.089, 5.047]}, "uniaxial_stress_along_[1 0 0]": {"strain_%": [-1.0, 0.0, 1.0], "stress_GPa": [-3.36, 0.0, 3.11], "volume_change_per_unit_strain": 0.54, "band_gap_eV": [6.071, 6.085, 6.102], "charge_-2": {"change_in_formation_energy_meV": [-26, 0, 10], "mean_distance_from_an_empty_site_of_O_to_its_neighbours_Å": [2.322, 2.333, 2.344], "mean_distance_from_an_empty_site_of_Hf_to_its_neighbours_Å": [2.364, 2.375, 2.385]}, "charge_-3": {"change_in_formation_energy_meV": [-43, 0, 26], "mean_distance_from_an_empty_site_of_O_to_its_neighbours_Å": [2.179, 2.189, 2.197], "mean_distance_from_an_empty_site_of_Hf_to_its_neighbours_Å": [2.375, 2.386, 2.396]}, "(-2/-3)_above_the_valence_band_eV": [5.121, 5.137, 5.153]}}, "run_times": ["HSE06 relaxation and search for lower states of the perfect supercell, in the DFT code (144 atoms): 43 s on one H200.", "HSE06 relaxation and search for lower states, in the DFT code, 2 runs (142 atoms): 41 to 43 s each on one H200.", "HSE06 relaxations and searches for lower states under strain of the perfect supercell, in the DFT code, 3 runs (144 atoms): 71 to 142 s each on one H200.", "HSE06 relaxations and searches for lower states under strain, in the DFT code, 2 runs (142 atoms): 249 to 256 s each on one H200.", "DD-r²SCAN relaxation and search for lower states of the perfect supercell, in the DFT code (144 atoms): 57 s on one H100.", "DD-r²SCAN relaxation and search for lower states, in the DFT code, 2 runs (142 atoms): 54 to 56 s each on one H200.", "r²SCAN relaxation and search for lower states of the perfect supercell, in the DFT code (144 atoms): 171 s on 16 vCPUs (AMD EPYC).", "r²SCAN relaxation and search for lower states, in the DFT code, 2 runs (142 atoms): 182 to 209 s each on 16 vCPUs (AMD EPYC)."]}